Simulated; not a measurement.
{"material": "P-6m2 WC(10-10) on 4H SiC(10-10)", "family": "metals on semiconductors and insulators", "design": {"substrate": "SiC 4H", "film": "WC", "fit": 1}, "method": "One abrupt interface between two stoichiometric slabs in vacuum, at 0 K, with the film strained to the substrate. Each crystal was relaxed beforehand in r²SCAN+rVV10 in VASP. The learned potential PET-MAD ranked its faces and endings, and with D3 chose the arrangement, and but for a ferromagnet set the film's thinning and inner displacements and each slab's far face, which DFT holds as they are. r²SCAN+rVV10 in our DFT code (PAW, 480 eV, dipole correction) relaxed up to 6 Å on each side of the interface, and the same atoms of each slab alone, for up to three pairs of endings. The values are those of the pair with the highest work of separation less what its two cuts cost in the potential. Band edges are those of the unstrained bulk crystals in HSE06, plus any spin–orbit shift from r²SCAN in VASP, lined up by the atoms' potentials in each slab's middle, and followed to the interface along any field there.", "check_against_measurements": {"summary": "The barriers were compared with published measurements on 249 pairs, whatever face was measured and with a pair's two barriers related by its measured gap, and were 0.45 eV off for electrons and 0.53 for holes (root mean square), with the largest misses on wide gaps. Their differences between two substrates under one metal beat predicting none, though for electrons only narrowly without the gaps of over 5 eV, but those between two metals on one substrate didn't: they were 0.44 eV off against 0.38, though 70% of those measured at 0.2 eV or more had the right sign. The works were compared with those of 62 pairs, mostly from liquid drops on ceramics or glass and then raised by 28% (the median by which the solid metals' calculated surface energies exceed their liquids' measured surface tensions), and were 0.76 J/m² too high on average, most of all on nitrides, SiC and diamond, and their differences were worse than predicting none (1.04 against 0.54 J/m²). The dipole is unchecked. Where two metals' barriers were calculated to differ by 0.65 eV or more, the measured difference was typically a third of that, so a ranking of metals is the calculation's, and may not hold in real contacts. The 25 electron barriers that were calculated at 0.6 eV or less, with 1.5 eV or more for holes, were 0.5 eV too low on average. About a fifth of the library was added after this comparison: most of its magnets, ordered alloys and semimetals, every crystal of over 24 atoms, and those with Pr, Nd or a noble gas. Eleven electron barriers with those metals, seven of them Cr's, were then 0.77 eV off, or 0.43 without Cr on BN, which was 2.2 eV too low. Three more were stopped unfinished.", "properties": {"electron barrier": {"bar": "missed, with an error in a change of substrate of 0.63 eV, against a bar of 0.40 and 1.31 for predicting no change", "least_change_taken_as_resolved": "0.65 eV"}, "hole barrier": {"bar": "missed, with an error in a change of substrate of 0.80 eV, against a bar of 0.40 and 1.71 for predicting no change", "least_change_taken_as_resolved": "0.8 eV"}}, "failed": {"a barrier's change between two metals on one substrate": "an error of 0.44 eV, against a bar of 0.40 and 0.38 for predicting no change", "work of separation": "an error in a change of 1.04 J/m², against a bar of 0.45 and 0.54 for predicting no change"}}, "known_limit": "Against measurements of liquid metals on crystals with a gap, this method's works of separation did worse than predicting no change. They are those of ideal, clean faces, and can be many times the measured ones, above all on diamond, SiC and nitrides.", "warnings": ["Nothing tests whether the two crystals would react, or whether this interface could be grown. Other faces, endings or oxygen contents can give very different values."], "caution": "Some of these results are doubtful; see the notes after them.", "substrate": {"formula": "SiC", "space_group": "P6_3mc (4H)", "lattice_lengths_A": [3.074, 3.074, 10.063], "face": "(10-10)", "cells_in_the_ending": 1, "outer_planes_before_relaxing": "SiC, Si₂C₂ at 0.9 Å, SiC at 1.8 Å, SiC at 2.7 Å", "hse06_gap_eV": 3.14, "spin_orbit_coupling_included": false, "bare_ionisation_energy_eV": 6.39, "bare_electron_affinity_eV": 3.25}, "film": {"formula": "WC", "space_group": "P-6m2", "lattice_lengths_A": [2.905, 2.905, 2.833], "face": "(10-10)", "cells_in_the_ending": 1, "outer_planes_before_relaxing": "C, W at 0.8 Å, C at 2.5 Å", "bare_work_function_eV": 5.44}, "fit": "11 cells of WC(10-10) on 3 of SiC(10-10), with [1-21-1] along [1-210], in 92.8 Å² and 278 atoms; the film is strained by +2.3% and +0.2% in the plane and −0.7% along its normal", "values": {"electron_barrier_eV": 1.24, "hole_barrier_eV": 1.9, "work_of_separation_J_per_m2": 3.41, "shortest_distance_across_A": 1.56, "interface_dipole_eV": 0.95}, "standard_errors": {}, "definitions": {"electron_barrier_eV": "The substrate's conduction edge less the Fermi level.", "hole_barrier_eV": "The Fermi level less the substrate's valence edge.", "work_of_separation_J_per_m2": "The energy to part the interface into two relaxed slabs, with the film still strained.", "shortest_distance_across_A": "The shortest distance between an atom of the substrate and one of the film.", "interface_dipole_eV": "How far joining raises the film's levels against the substrate's, from where a common vacuum level puts them."}, "search": ["the learned potential PET-MAD, with D3's dispersion, relaxed 32 placings, and has a work of separation of 3.29 J/m² for this one", "SiC ends, before relaxing and in one cell of its face, in SiC, Si₂C₂ at 0.9 Å, SiC at 1.8 Å, SiC at 2.7 Å", "WC ends, before relaxing and in one cell of its face, in C, W at 0.8 Å, C at 2.5 Å"], "other_endings": [], "bonding": "shortest distance across 1.56 Å (C–C, the film's atom first); contacts within 1.17 times their covalent radii and 0.7 Å of both atoms' shortest: C–C 6.5 per nm² at 1.56–1.70 Å, C–Si 6.5 per nm² at 1.78–2.04 Å, W–C 1.1 per nm² at 2.36 Å, W–Si 2.2 per nm² at 2.74–3.02 Å", "structure": {"cell_A": [[-9.222, 0.0, 0.0], [-3.074, -10.063, 0.0], [0.0, 0.0, 43.2]], "symbols": "Si C Si Si C C Si C Si C Si Si C C Si C Si C Si Si C C Si C Si C Si Si C C Si C Si C Si Si C C Si C Si C Si Si C C Si C Si C Si Si C C Si C Si C Si Si C C Si C Si C Si Si C C Si C Si C Si Si C C Si C Si C Si Si C C Si C Si C Si Si C C Si C Si C Si Si C C Si C Si C Si Si C C Si C Si C Si Si C C Si C Si C Si Si C C Si C Si C Si Si C C Si C Si C Si Si C C Si C Si C Si Si C C Si C Si C Si Si C C Si C Si C Si Si C C Si C W C W C W C W C W C W C W C W C W C W C W C W C W C W C W C W C W C W C W C W C W C W C W C W C W C W C W C W C W C W C W C W C W C W C W C W C W C W C W C W C W C W C W C W C W C W C W C W C W C W C W C W C W C W C W C", "substrate_atoms": 168, "positions_from_the_learned_potential_A": [[-7.69, -7.66, 6.91], [-7.69, -9.37, 6.85], [-3.08, -0.08, 7.46], [-6.15, -5.0, 7.76], [-6.15, -1.87, 7.7], [-6.15, -6.8, 7.47], [-7.69, -2.44, 8.43], [-7.69, -4.37, 8.5], [-9.22, -7.6, 9.41], [-9.22, -9.44, 9.38], [-7.69, -10.06, 10.25], [-7.69, -5.02, 10.31], [-7.69, -1.88, 10.28], [-7.69, -6.89, 10.23], [-6.15, -2.48, 11.14], [-6.15, -4.4, 11.15], [-7.68, -7.55, 12.04], [-7.68, -9.44, 12.04], [-6.15, -10.06, 12.93], [-6.15, -5.03, 12.93], [-6.15, -1.88, 12.93], [-6.15, -6.92, 12.93], [-7.68, -2.52, 13.82], [-7.68, -4.41, 13.82], [-9.22, -7.55, 14.7], [-9.22, -9.44, 14.7], [-7.68, -10.06, 15.59], [-7.68, -5.03, 15.59], [-7.68, -1.88, 15.59], [-7.68, -6.92, 15.59], [-6.15, -2.52, 16.48], [-6.15, -4.41, 16.48], [-7.68, -7.55, 17.36], [-7.68, -9.44, 17.36], [-6.15, -10.06, 18.25], [-6.15, -5.03, 18.25], [-6.15, -1.88, 18.25], [-6.15, -6.92, 18.25], [-7.68, -2.52, 19.14], [-7.68, -4.41, 19.14], [-9.23, -7.54, 20.07], [-9.21, -9.43, 20.06], [-7.67, -10.04, 20.97], [-7.68, -5.05, 20.9], [-7.7, -1.86, 20.85], [-7.68, -6.94, 20.98], [-6.16, -2.52, 21.65], [-6.14, -4.4, 21.71], [-7.66, -7.58, 22.79], [-7.62, -9.45, 22.82], [-9.22, -10.06, 23.68], [-9.17, -5.13, 23.57], [-9.28, -1.77, 23.38], [-9.17, -7.07, 23.77], [-7.75, -2.39, 24.15], [-7.67, -4.25, 24.29], [-4.61, -7.66, 6.91], [-4.61, -9.37, 6.85], [-9.22, -0.08, 7.46], [-3.08, -5.0, 7.76], [-3.08, -1.87, 7.7], [-3.08, -6.8, 7.47], [-4.61, -2.44, 8.43], [-4.61, -4.37, 8.5], [-6.15, -7.6, 9.41], [-6.15, -9.44, 9.38], [-4.61, -10.06, 10.25], [-4.61, -5.02, 10.31], [-4.61, -1.88, 10.28], [-4.61, -6.89, 10.23], [-3.07, -2.48, 11.14], [-3.07, -4.4, 11.15], [-4.61, -7.55, 12.04], [-4.61, -9.44, 12.04], [-3.07, -10.06, 12.93], [-3.07, -5.03, 12.93], [-3.07, -1.88, 12.93], [-3.07, -6.92, 12.93], [-4.61, -2.52, 13.82], [-4.61, -4.41, 13.82], [-6.15, -7.55, 14.7], [-6.15, -9.44, 14.7], [-4.61, -10.06, 15.59], [-4.61, -5.03, 15.59], [-4.61, -1.88, 15.59], [-4.61, -6.92, 15.59], [-3.07, -2.52, 16.48], [-3.07, -4.41, 16.48], [-4.61, -7.55, 17.36], [-4.61, -9.44, 17.36], [-3.07, -10.06, 18.25], [-3.07, -5.03, 18.25], [-3.07, -1.88, 18.25], [-3.07, -6.92, 18.25], [-4.61, -2.52, 19.14], [-4.61, -4.41, 19.14], [-6.15, -7.54, 20.06], [-6.14, -9.43, 20.05], [-4.6, -10.02, 20.95], [-4.6, -5.04, 20.89], [-4.61, -1.86, 20.86], [-4.62, -6.91, 20.99], [-3.09, -2.5, 21.71], [-3.07, -4.38, 21.73], [-4.65, -7.48, 22.83], [-4.57, -9.36, 22.74], [-2.94, -0.01, 23.69], [-6.15, -4.95, 23.47], [-6.21, -1.82, 23.32], [-6.2, -6.84, 23.74], [-4.72, -2.25, 24.26], [-4.64, -4.25, 24.3], [-10.76, -7.66, 6.91], [-10.76, -9.37, 6.85], [-6.15, -0.08, 7.46], [-9.22, -5.0, 7.76], [-9.22, -1.87, 7.7], [-9.22, -6.8, 7.47], [-1.54, -2.44, 8.43], [-1.54, -4.37, 8.5], [-3.07, -7.6, 9.41], [-3.08, -9.44, 9.38], [-10.76, -10.06, 10.25], [-1.54, -5.02, 10.31], [-1.54, -1.88, 10.28], [-10.76, -6.89, 10.23], [-9.22, -2.48, 11.14], [-9.22, -4.4, 11.15], [-10.76, -7.55, 12.04], [-10.76, -9.44, 12.04], [-9.22, -10.06, 12.93], [-9.22, -5.03, 12.93], [-9.22, -1.88, 12.93], [-9.22, -6.92, 12.93], [-1.54, -2.52, 13.82], [-1.54, -4.41, 13.82], [-3.07, -7.55, 14.7], [-3.07, -9.44, 14.7], [-10.76, -10.06, 15.59], [-1.54, -5.03, 15.59], [-1.54, -1.88, 15.59], [-10.76, -6.92, 15.59], [-9.22, -2.52, 16.48], [-9.22, -4.41, 16.48], [-10.76, -7.55, 17.36], [-10.76, -9.44, 17.36], [-9.22, -10.06, 18.25], [-9.22, -5.03, 18.25], [-9.22, -1.88, 18.25], [-9.22, -6.92, 18.25], [-1.54, -2.52, 19.14], [-1.54, -4.41, 19.14], [-3.08, -7.54, 20.07], [-3.07, -9.42, 20.04], [-10.75, -10.03, 20.94], [-10.75, -5.03, 20.91], [-1.55, -1.86, 20.87], [-10.77, -6.91, 21.01], [-9.23, -2.5, 21.7], [-9.21, -4.43, 21.8], [-10.78, -7.52, 22.85], [-10.74, -9.38, 22.73], [-3.03, -9.92, 23.67], [-3.11, -4.97, 23.49], [-3.07, -1.88, 23.46], [-3.16, -6.78, 23.79], [-1.5, -2.59, 24.19], [-1.52, -4.49, 24.33], [-10.09, -9.88, 36.35], [-7.99, -1.65, 35.65], [-8.41, -0.27, 33.95], [-6.59, -1.19, 33.1], [-10.08, -9.88, 31.44], [-7.99, -1.65, 30.61], [-8.4, -0.25, 28.94], [-6.57, -1.15, 28.14], [-10.05, -9.87, 26.29], [-7.93, -1.7, 25.83], [-0.59, -0.73, 36.35], [-1.57, -2.56, 35.65], [-1.98, -1.19, 33.95], [-9.39, -2.1, 33.1], [-0.58, -0.73, 31.44], [-1.56, -2.56, 30.61], [-1.98, -1.18, 28.97], [-9.37, -2.08, 28.21], [-0.58, -0.72, 26.5], [-1.53, -2.49, 25.96], [-3.38, -1.65, 36.35], [-4.36, -3.48, 35.65], [-4.78, -2.1, 33.95], [-2.96, -3.02, 33.1], [-3.38, -1.65, 31.44], [-4.35, -3.48, 30.61], [-4.77, -2.1, 28.96], [-2.96, -3.04, 28.17], [-3.37, -1.63, 26.54], [-4.38, -3.55, 25.68], [-6.18, -2.56, 36.35], [-7.15, -4.39, 35.65], [-7.57, -3.02, 33.95], [-5.75, -3.93, 33.1], [-6.17, -2.56, 31.44], [-7.15, -4.39, 30.61], [-7.56, -3.02, 28.98], [-5.74, -3.98, 28.15], [-6.16, -2.57, 26.59], [-7.18, -4.38, 25.75], [-8.97, -3.48, 36.35], [-9.95, -5.31, 35.65], [-10.36, -3.93, 33.95], [-8.55, -4.85, 33.1], [-8.97, -3.48, 31.44], [-9.94, -5.31, 30.61], [-10.37, -3.94, 28.97], [-8.54, -4.88, 28.15], [-8.95, -3.44, 26.61], [-10.04, -5.16, 25.69], [-2.54, -4.39, 36.35], [-3.52, -6.22, 35.65], [-3.94, -4.85, 33.95], [-2.12, -5.76, 33.1], [-2.54, -4.39, 31.44], [-3.51, -6.22, 30.61], [-3.94, -4.88, 28.93], [-2.13, -5.79, 28.08], [-2.51, -4.38, 26.48], [-3.43, -6.47, 25.41], [-5.34, -5.31, 36.35], [-6.32, -7.14, 35.65], [-6.73, -5.76, 33.95], [-4.92, -6.68, 33.1], [-5.33, -5.3, 31.44], [-6.31, -7.14, 30.61], [-6.73, -5.78, 28.92], [-4.91, -6.7, 28.03], [-5.28, -5.32, 26.35], [-6.27, -7.07, 25.34], [-8.13, -6.22, 36.35], [-9.11, -8.05, 35.65], [-9.53, -6.68, 33.95], [-7.71, -7.59, 33.1], [-8.13, -6.22, 31.44], [-9.1, -8.05, 30.61], [-9.53, -6.69, 28.9], [-7.71, -7.58, 28.02], [-8.13, -6.2, 26.39], [-9.12, -7.82, 25.3], [-10.93, -7.14, 36.35], [-11.91, -8.97, 35.65], [-3.1, -7.59, 33.95], [-10.5, -8.51, 33.1], [-10.92, -7.13, 31.44], [-11.9, -8.96, 30.61], [-3.1, -7.6, 28.9], [-10.49, -8.51, 28.03], [-10.91, -7.17, 26.34], [-11.97, -9.16, 25.47], [-4.5, -8.05, 36.35], [-5.48, -9.88, 35.65], [-5.89, -8.51, 33.95], [-4.08, -9.42, 33.1], [-4.5, -8.05, 31.44], [-5.47, -9.88, 30.61], [-5.9, -8.5, 28.9], [-4.08, -9.41, 28.1], [-4.5, -8.1, 26.32], [-5.55, -9.88, 25.56], [-7.29, -8.97, 36.35], [-5.2, -0.73, 35.65], [-8.69, -9.42, 33.95], [-3.8, -0.27, 33.1], [-7.29, -8.96, 31.44], [-5.19, -0.73, 30.61], [-8.69, -9.4, 28.9], [-3.8, -0.24, 28.11], [-7.3, -8.92, 26.31], [-5.14, -0.78, 25.65]], "relaxed_positions_A": [[-7.69, -7.66, 6.91], [-7.69, -9.37, 6.85], [-3.08, -0.08, 7.46], [-6.15, -5.0, 7.76], [-6.15, -1.87, 7.7], [-6.15, -6.8, 7.47], [-7.69, -2.44, 8.43], [-7.69, -4.37, 8.5], [-9.22, -7.6, 9.41], [-9.22, -9.44, 9.38], [-7.69, -10.06, 10.25], [-7.69, -5.02, 10.31], [-7.69, -1.88, 10.28], [-7.69, -6.89, 10.23], [-6.15, -2.48, 11.14], [-6.15, -4.4, 11.15], [-7.68, -7.55, 12.04], [-7.68, -9.44, 12.04], [-6.15, -10.06, 12.93], [-6.15, -5.03, 12.93], [-6.15, -1.88, 12.93], [-6.15, -6.92, 12.93], [-7.68, -2.52, 13.82], [-7.68, -4.41, 13.82], [-9.22, -7.55, 14.7], [-9.22, -9.44, 14.7], [-7.68, -10.06, 15.59], [-7.68, -5.03, 15.59], [-7.68, -1.88, 15.59], [-7.68, -6.92, 15.59], [-6.15, -2.52, 16.48], [-6.15, -4.41, 16.48], [-7.68, -7.55, 17.36], [-7.68, -9.44, 17.36], [-6.15, -10.06, 18.25], [-6.15, -5.03, 18.25], [-6.15, -1.88, 18.25], [-6.15, -6.92, 18.25], [-7.68, -2.52, 19.14], [-7.68, -4.41, 19.14], [-9.23, -7.55, 20.08], [-9.21, -9.43, 20.05], [-7.67, -10.05, 20.97], [-7.68, -5.05, 20.91], [-7.71, -1.86, 20.85], [-7.69, -6.93, 20.99], [-6.16, -2.51, 21.66], [-6.14, -4.4, 21.73], [-7.66, -7.59, 22.81], [-7.63, -9.46, 22.82], [-9.25, -10.05, 23.68], [-9.17, -5.14, 23.6], [-9.28, -1.76, 23.4], [-9.18, -7.07, 23.8], [-7.73, -2.38, 24.16], [-7.68, -4.26, 24.33], [-4.61, -7.66, 6.91], [-4.61, -9.37, 6.85], [-9.22, -0.08, 7.46], [-3.08, -5.0, 7.76], [-3.08, -1.87, 7.7], [-3.08, -6.8, 7.47], [-4.61, -2.44, 8.43], [-4.61, -4.37, 8.5], [-6.15, -7.6, 9.41], [-6.15, -9.44, 9.38], [-4.61, -10.06, 10.25], [-4.61, -5.02, 10.31], [-4.61, -1.88, 10.28], [-4.61, -6.89, 10.23], [-3.07, -2.48, 11.14], [-3.07, -4.4, 11.15], [-4.61, -7.55, 12.04], [-4.61, -9.44, 12.04], [-3.07, -10.06, 12.93], [-3.07, -5.03, 12.93], [-3.07, -1.88, 12.93], [-3.07, -6.92, 12.93], [-4.61, -2.52, 13.82], [-4.61, -4.41, 13.82], [-6.15, -7.55, 14.7], [-6.15, -9.44, 14.7], [-4.61, -10.06, 15.59], [-4.61, -5.03, 15.59], [-4.61, -1.88, 15.59], [-4.61, -6.92, 15.59], [-3.07, -2.52, 16.48], [-3.07, -4.41, 16.48], [-4.61, -7.55, 17.36], [-4.61, -9.44, 17.36], [-3.07, -10.06, 18.25], [-3.07, -5.03, 18.25], [-3.07, -1.88, 18.25], [-3.07, -6.92, 18.25], [-4.61, -2.52, 19.14], [-4.61, -4.41, 19.14], [-6.15, -7.54, 20.07], [-6.14, -9.43, 20.05], [-4.6, -10.03, 20.94], [-4.6, -5.03, 20.9], [-4.61, -1.87, 20.87], [-4.62, -6.91, 21.0], [-3.09, -2.5, 21.73], [-3.06, -4.38, 21.76], [-4.65, -7.49, 22.84], [-4.58, -9.36, 22.73], [-2.94, -0.01, 23.69], [-6.16, -4.95, 23.51], [-6.22, -1.82, 23.31], [-6.2, -6.85, 23.78], [-4.76, -2.27, 24.27], [-4.63, -4.26, 24.32], [-10.76, -7.66, 6.91], [-10.76, -9.37, 6.85], [-6.15, -0.08, 7.46], [-9.22, -5.0, 7.76], [-9.22, -1.87, 7.7], [-9.22, -6.8, 7.47], [-1.54, -2.44, 8.43], [-1.54, -4.37, 8.5], [-3.07, -7.6, 9.41], [-3.08, -9.44, 9.38], [-10.76, -10.06, 10.25], [-1.54, -5.02, 10.31], [-1.54, -1.88, 10.28], [-10.76, -6.89, 10.23], [-9.22, -2.48, 11.14], [-9.22, -4.4, 11.15], [-10.76, -7.55, 12.04], [-10.76, -9.44, 12.04], [-9.22, -10.06, 12.93], [-9.22, -5.03, 12.93], [-9.22, -1.88, 12.93], [-9.22, -6.92, 12.93], [-1.54, -2.52, 13.82], [-1.54, -4.41, 13.82], [-3.07, -7.55, 14.7], [-3.07, -9.44, 14.7], [-10.76, -10.06, 15.59], [-1.54, -5.03, 15.59], [-1.54, -1.88, 15.59], [-10.76, -6.92, 15.59], [-9.22, -2.52, 16.48], [-9.22, -4.41, 16.48], [-10.76, -7.55, 17.36], [-10.76, -9.44, 17.36], [-9.22, -10.06, 18.25], [-9.22, -5.03, 18.25], [-9.22, -1.88, 18.25], [-9.22, -6.92, 18.25], [-1.54, -2.52, 19.14], [-1.54, -4.41, 19.14], [-3.08, -7.54, 20.08], [-3.07, -9.42, 20.03], [-10.76, -10.03, 20.93], [-10.75, -5.03, 20.92], [-1.55, -1.87, 20.88], [-10.77, -6.9, 21.02], [-9.23, -2.49, 21.71], [-9.2, -4.43, 21.81], [-10.78, -7.53, 22.87], [-10.75, -9.38, 22.7], [-3.03, -9.91, 23.65], [-3.11, -5.0, 23.52], [-3.08, -1.88, 23.48], [-3.17, -6.81, 23.83], [-1.51, -2.59, 24.19], [-1.51, -4.51, 24.35], [-10.08, -9.89, 36.33], [-7.98, -1.66, 35.63], [-8.4, -0.28, 33.93], [-6.58, -1.2, 33.08], [-10.07, -9.89, 31.42], [-7.97, -1.66, 30.59], [-8.38, -0.27, 28.92], [-6.57, -1.17, 28.13], [-10.04, -9.89, 26.3], [-7.92, -1.72, 25.85], [-0.57, -0.74, 36.33], [-1.55, -2.57, 35.63], [-1.97, -1.2, 33.93], [-9.37, -2.11, 33.08], [-0.57, -0.74, 31.42], [-1.54, -2.57, 30.59], [-1.97, -1.19, 28.94], [-9.36, -2.1, 28.18], [-0.56, -0.74, 26.51], [-1.52, -2.5, 25.96], [-3.37, -1.66, 36.33], [-4.35, -3.49, 35.63], [-4.76, -2.11, 33.93], [-2.95, -3.03, 33.08], [-3.36, -1.66, 31.42], [-4.34, -3.49, 30.59], [-4.76, -2.11, 28.95], [-2.95, -3.04, 28.13], [-3.36, -1.62, 26.53], [-4.36, -3.57, 25.69], [-6.16, -2.57, 36.33], [-7.14, -4.4, 35.63], [-7.56, -3.03, 33.93], [-5.74, -3.94, 33.08], [-6.16, -2.57, 31.42], [-7.13, -4.4, 30.59], [-7.55, -3.03, 28.97], [-5.73, -3.98, 28.13], [-6.13, -2.56, 26.58], [-7.15, -4.4, 25.78], [-8.96, -3.49, 36.33], [-9.94, -5.32, 35.63], [-10.35, -3.94, 33.93], [-8.53, -4.86, 33.08], [-8.95, -3.49, 31.42], [-9.93, -5.32, 30.59], [-10.36, -3.95, 28.95], [-8.53, -4.88, 28.13], [-8.92, -3.46, 26.59], [-10.02, -5.17, 25.71], [-2.53, -4.4, 36.33], [-3.51, -6.23, 35.63], [-3.92, -4.86, 33.93], [-2.11, -5.77, 33.08], [-2.53, -4.4, 31.42], [-3.5, -6.23, 30.59], [-3.93, -4.87, 28.92], [-2.11, -5.8, 28.06], [-2.5, -4.38, 26.49], [-3.43, -6.44, 25.47], [-5.33, -5.32, 36.33], [-6.3, -7.15, 35.63], [-6.72, -5.77, 33.93], [-4.9, -6.69, 33.08], [-5.32, -5.31, 31.42], [-6.3, -7.15, 30.59], [-6.72, -5.79, 28.9], [-4.9, -6.71, 28.02], [-5.27, -5.33, 26.38], [-6.27, -7.08, 25.4], [-8.12, -6.23, 36.33], [-9.1, -8.06, 35.63], [-9.51, -6.69, 33.93], [-7.7, -7.6, 33.08], [-8.12, -6.23, 31.42], [-9.09, -8.06, 30.59], [-9.52, -6.7, 28.88], [-7.7, -7.59, 28.0], [-8.11, -6.2, 26.38], [-9.11, -7.85, 25.32], [-10.91, -7.15, 36.33], [-11.89, -8.98, 35.63], [-3.09, -7.6, 33.93], [-10.49, -8.52, 33.08], [-10.91, -7.14, 31.42], [-11.88, -8.98, 30.59], [-3.09, -7.61, 28.87], [-10.49, -8.52, 27.99], [-10.91, -7.18, 26.33], [-11.96, -9.18, 25.46], [-4.49, -8.06, 36.33], [-5.47, -9.89, 35.63], [-5.88, -8.52, 33.93], [-4.06, -9.43, 33.08], [-4.48, -8.06, 31.42], [-5.46, -9.89, 30.59], [-5.88, -8.51, 28.88], [-4.07, -9.42, 28.06], [-4.49, -8.11, 26.33], [-5.53, -9.88, 25.57], [-7.28, -8.98, 36.33], [-5.19, -0.74, 35.63], [-8.68, -9.43, 33.93], [-3.78, -0.28, 33.08], [-7.28, -8.97, 31.42], [-5.18, -0.74, 30.59], [-8.68, -9.42, 28.89], [-3.79, -0.25, 28.08], [-7.3, -8.96, 26.33], [-5.14, -0.82, 25.65]], "largest_force_eV_per_A": 0.056}, "notes_on_the_results": {"warnings": ["Alone, the slab of SiC has states deep in its gap, as a face that isn't fully reconstructed does. Its bare levels, the dipole and the work may therefore be far from a real surface's."]}, "run_times": ["structure search with the learned potential PET-MAD and D3 (278 atoms): 630 s on 16 vCPUs (AMD EPYC).", "r²SCAN+rVV10 potentials and edges of a bulk crystal in our DFT code (8 atoms): 9 s on 16 vCPUs (AMD EPYC).", "HSE06 band edges of a bulk crystal in our DFT code (8 atoms): 6 s on 16 vCPUs (AMD EPYC).", "r²SCAN+rVV10 relaxation of a slab in our DFT code, 3 runs (110 to 278 atoms): 99 to 533 s each on 16 vCPUs (AMD EPYC).", "r²SCAN+rVV10 single point of a slab in our DFT code (278 atoms): 282 s on 60 vCPUs (AMD EPYC).", "r²SCAN+rVV10 single point of a slab in our DFT code, 2 runs (110 to 168 atoms): 99 to 100 s each on 16 vCPUs (AMD EPYC)."]}